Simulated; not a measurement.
{"formula": "VMoSb4", "space_group": "Cm", "property": "Bader charges", "method": {"name": "r²SCAN, with Bader's analysis of the density", "program": "our DFT code", "known_error": "In our tests on over 100 crystals, our DFT code's and VASP's mean charges of an element differed by 0.01 e in the median, and by about 0.3 e at most, in perchlorates, where our DFT code's match a calculation with all the electrons."}, "notes": ["Sites are numbered by element in the order of the structure's list, and are given only where an element's atoms differ by 0.05 e or more.", "A Bader charge is not an oxidation state: in a salt it's usually smaller, and in an alloy it also counts how the atoms share the space.", "Our own script averages the atoms' charges, and gives any maximum of the density on a bond between two like atoms of a non-metal or metalloid to those atoms.", "Electrons between the atoms, as in an electride, count as an atom's unless the density has a maximum there.", "The values leave out spin–orbit coupling.", "The remaining notes are on the crystal's structure and ground state.", "r²SCAN can give a metal moments that are too large, or that the real one lacks, and can choose the wrong order."], "values": {"mean_charges_e": {"V": 0.92, "Mo": 0.34, "Sb": -0.31}, "charges_of_unlike_sites_e": {"Sb1": -0.18, "Sb2": -0.28, "Sb3": -0.37, "Sb4": -0.42}, "mean_basin_volumes_Å3": {"V": 11.9, "Mo": 17.0, "Sb": 24.9}}, "structure": {"cell": {"a": 10.133, "b": 3.582, "c": 8.223, "beta": 120.46}, "sites": [["V", "2a", 0, 0, 0], ["Mo", "2a", 0.3086, 0, 0.3921], ["Sb", "2a", 0.0058, 0, 0.6617], ["Sb", "2a", 0.3063, 0, 0.7371], ["Sb", "2a", 0.5601, 0, 0.3028], ["Sb", "2a", 0.7511, 0, 0.0928]], "relaxed_in": "r²SCAN", "starting_structure": "a guess, made by putting other elements into another crystal's structure, and relaxing or resizing it with learned potentials"}, "ground_state": {"method": "r²SCAN", "program": "our DFT code", "energy_above_hull_meV_per_atom": 35, "magnetic_order": "antiferromagnetic"}, "run_times": {"this_property": ["Our DFT code, r²SCAN single point with Bader charges (12 atoms, 400 k-points, spin-polarised): 2.9 min on 16 vCPUs (AMD EPYC)."]}}